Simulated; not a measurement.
{"material": "Pm-3m Ba₃SnO(110) on P4₂/m PdS(110)", "family": "metals on semiconductors and insulators", "design": {"substrate": "PdS", "film": "Ba3SnO", "fit": 1}, "method": "One abrupt interface between two stoichiometric slabs in vacuum, at 0 K, with the film strained to the substrate. Indices are on the axes of each space group's standard setting. Each crystal was relaxed beforehand in r²SCAN+rVV10 in VASP. The learned potential PET-MAD ranked its faces and endings, and with D3 chose the arrangement, and but for magnetic metals and some other magnets set the film's thinning and inner displacements and each slab's far face, which DFT holds as they are. r²SCAN+rVV10 in our DFT code (PAW, 480 eV, dipole correction) relaxed up to 6 Å on each side of the interface, and the same atoms of each slab alone, for up to three pairs of endings. The values are those of the pair with the highest work of separation less the cost of its two cuts, which is the potential's less what the bare slabs gain in DFT. Band edges are those of the unstrained bulk crystals in HSE06, plus any spin–orbit shift from r²SCAN in VASP, lined up by the atoms' potentials in each slab's middle, and followed to the interface along any field there.", "check_against_measurements": {"summary": "The barriers were compared with published measurements on 249 pairs, whatever face was measured and with a pair's two barriers related by its measured gap, and were 0.45 eV off for electrons and 0.53 for holes (root mean square), with the largest misses on wide gaps. Their differences between two substrates under one metal beat predicting none, though for electrons only narrowly without the gaps of over 5 eV, but those between two metals on one substrate didn't: they were 0.44 eV off against 0.38, though 70% of those measured at 0.2 eV or more had the right sign. The works were compared with those of 62 pairs, mostly from liquid drops on ceramics or glass and then raised by 28% (the median by which the solid metals' calculated surface energies exceed their liquids' measured surface tensions), and were 0.76 J/m² too high on average, most of all on nitrides, SiC and diamond, and their differences were worse than predicting none (1.04 against 0.54 J/m²). The dipole is unchecked. Where two metals' barriers were calculated to differ by 0.65 eV or more, the measured difference was typically a third of that, so a ranking of metals is the calculation's, and may not hold in real contacts. The 25 electron barriers that were calculated at 0.6 eV or less, with 1.5 eV or more for holes, were 0.5 eV too low on average. About a fifth of the library was added after this comparison: most of its magnets, ordered alloys and semimetals, every crystal of over 24 atoms, and those with Pr, Nd or a noble gas. Eleven electron barriers with those metals, seven of them Cr's, were then 0.77 eV off, or 0.43 without Cr on BN, which was 2.2 eV too low. Three more were stopped unfinished.", "properties": {"electron barrier": {"bar": "missed, with an error in a change of substrate of 0.63 eV, against a bar of 0.40 and 1.31 for predicting no change", "least_change_taken_as_resolved": "0.65 eV"}, "hole barrier": {"bar": "missed, with an error in a change of substrate of 0.80 eV, against a bar of 0.40 and 1.71 for predicting no change", "least_change_taken_as_resolved": "0.8 eV"}}, "failed": {"a barrier's change between two metals on one substrate": "an error of 0.44 eV, against a bar of 0.40 and 0.38 for predicting no change", "work of separation": "an error in a change of 1.04 J/m², against a bar of 0.45 and 0.54 for predicting no change"}}, "known_limit": "Against measurements of liquid metals on crystals with a gap, this method's works of separation did worse than predicting no change. They are those of ideal, clean faces, and can be many times the measured ones, above all on diamond, SiC and nitrides.", "warnings": ["Nothing tests how far the two crystals would react in time, or whether this interface could be grown. Other faces, endings or oxygen contents can give very different values."], "caution": "Some of these results are doubtful; see the notes after them.", "substrate": {"formula": "PdS", "space_group": "P4_2/m", "lattice_lengths_A": [6.448, 6.448, 6.615], "face": "(110)", "cells_in_the_ending": 1, "outer_planes_before_relaxing": "PdS₂, Pd₂ at 1.2 Å, S₂ at 1.8 Å, Pd₂ at 2.3 Å (the cut goes through a plane of Pd₂S₄, and leaves it partly filled, with PdS₂)", "on_the_relaxed_bare_face": "each element's outermost atom lies at a depth of 0.0 Å for S and 0.4 Å for Pd", "hse06_gap_eV": 0.88, "r2scan_rvv10_gap_without_spin_orbit_coupling_eV": 0.17, "spin_orbit_coupling_included": true, "bare_ionisation_energy_eV": 6.82, "bare_electron_affinity_eV": 5.94}, "film": {"formula": "Ba3SnO", "space_group": "Pm-3m", "lattice_lengths_A": [5.438, 5.438, 5.438], "face": "(110)", "cells_in_the_ending": 1, "outer_planes_before_relaxing": "Ba, BaSnO at 1.9 Å (the cut goes through a plane of Ba₂, and leaves it partly filled, with Ba)", "on_the_relaxed_bare_face": "each element's outermost atom lies at a depth of 0.0 Å for Ba, 1.4 Å for O and 1.8 Å for Sn", "note": "The lattice lengths are the unstrained crystal's, and the bare levels the strained film's.", "bare_work_function_eV": 1.87}, "fit": "3 cells of Ba₃SnO(110) on 2 of PdS(110), with [1-11] along [1-10], in 120.6 Å² and 205 atoms; the film is strained by −0.7% and −3.2% in the plane and +1.4% along its normal", "values": {"electron_barrier_eV": -0.13, "hole_barrier_eV": 1.01, "work_of_separation_J_per_m2": 1.9, "shortest_distance_across_A": 2.55, "interface_dipole_eV": -3.94}, "standard_errors": {"electron_barrier_eV": 0.2, "hole_barrier_eV": 0.2, "interface_dipole_eV": 0.2}, "definitions": {"electron_barrier_eV": "The substrate's conduction edge less the Fermi level.", "hole_barrier_eV": "The Fermi level less the substrate's valence edge.", "work_of_separation_J_per_m2": "The energy to part the interface into two relaxed slabs, with the film still strained.", "shortest_distance_across_A": "The shortest distance between an atom of the substrate and one of the film.", "interface_dipole_eV": "How far joining raises the film's levels against the substrate's, from where a common vacuum level puts them.", "standard_errors": "Rough allowances for tied endings, a field in a slab, charge in r²SCAN's bands or a semimetal's gap on the k-mesh. They aren't statistical, and leave out the method's own error."}, "search": ["the learned potential PET-MAD, with D3's dispersion, relaxed 32 placings, and has a work of separation of 1.86 J/m² for this one", "PdS ends, before relaxing and in one cell of its face, in PdS₂, Pd₂ at 1.2 Å, S₂ at 1.8 Å, Pd₂ at 2.3 Å (the cut goes through a plane of Pd₂S₄, and leaves it partly filled, with PdS₂)", "Ba₃SnO ends, before relaxing and in one cell of its face, in Ba, BaSnO at 1.9 Å (the cut goes through a plane of Ba₂, and leaves it partly filled, with Ba)"], "other_endings": [], "bonding": "shortest distance across 2.55 Å (Sn–S, the film's atom first); contacts within 1.17 times their covalent radii and 0.7 Å of both atoms' shortest: Sn–S 1.7 per nm² at 2.55–2.58 Å, Sn–Pd 1.7 per nm² at 2.68–3.11 Å, Ba–S 14.1 per nm² at 2.86–3.44 Å, Ba–Pd 8.3 per nm² at 3.14–3.78 Å", "structure": {"cell_A": [[0.0, 9.119, 0.0], [-13.231, 0.0, 0.0], [0.0, 0.0, 48.0]], "symbols": "Pd S S Pd Pd S S Pd Pd S S Pd Pd S S Pd Pd S S Pd Pd S S Pd Pd S S Pd Pd S S Pd Pd S S Pd Pd S S Pd Pd S S Pd Pd S S Pd Pd S S Pd Pd S S Pd Pd S S Pd Pd S S Pd Pd S S Pd Pd S S Pd Pd S S Pd Pd S S Pd Pd S S Pd Pd S S Pd Pd S S Pd Pd S S Pd Pd S S Pd Pd S S Pd Pd S S Pd Pd S S Pd Pd S S Pd Pd S S Pd Pd S S Pd Pd S S Pd Pd S S Pd Pd S S Pd Pd S S Pd Pd S S Pd Pd S S Pd Pd S S Pd Pd S S Pd Pd S S Pd Ba Ba Sn O Ba Ba Ba Sn O Ba Ba Ba Sn O Ba Ba Ba Sn O Ba Ba Ba Sn O Ba Ba Ba Sn O Ba Ba Ba Sn O Ba Ba Ba Sn O Ba Ba Ba Sn O Ba", "substrate_atoms": 160, "positions_from_the_learned_potential_A": [[-6.62, 6.39, 7.8], [-1.57, 5.09, 6.78], [-5.04, 5.09, 6.78], [-6.62, 3.59, 7.82], [-3.31, 5.82, 8.15], [-4.83, 2.26, 8.41], [-1.79, 2.26, 8.41], [-1.55, 0.11, 9.13], [-5.06, 0.11, 9.13], [-1.7, 6.94, 9.51], [-4.91, 6.94, 9.51], [-3.31, 3.32, 9.86], [-6.62, 5.56, 10.4], [-5.07, 4.03, 11.28], [-1.55, 4.03, 11.28], [-6.62, 2.31, 11.29], [-3.31, 6.83, 11.29], [-1.5, 0.57, 11.36], [-5.11, 0.57, 11.36], [-6.62, 8.16, 12.33], [-3.31, 1.25, 12.61], [-4.82, 6.84, 13.06], [-1.79, 6.84, 13.06], [-1.65, 4.56, 13.58], [-4.96, 4.56, 13.58], [-1.79, 2.27, 14.1], [-4.82, 2.27, 14.1], [-3.31, 7.87, 14.54], [-6.62, 0.96, 14.82], [-5.1, 8.6, 15.85], [-1.52, 8.6, 15.85], [-6.62, 6.84, 15.86], [-3.31, 2.28, 15.86], [-1.52, 5.08, 15.86], [-5.1, 5.08, 15.86], [-6.62, 3.6, 16.89], [-3.31, 5.81, 17.17], [-4.82, 2.28, 17.62], [-1.79, 2.28, 17.62], [-1.65, 0.0, 18.14], [-4.96, 0.0, 18.14], [-1.79, 6.83, 18.66], [-4.82, 6.83, 18.66], [-3.31, 3.31, 19.1], [-6.62, 5.52, 19.38], [-5.1, 4.04, 20.41], [-1.52, 4.04, 20.41], [-6.62, 2.28, 20.42], [-3.31, 6.84, 20.42], [-1.52, 0.52, 20.42], [-5.1, 0.52, 20.42], [-6.62, 8.16, 21.45], [-3.31, 1.25, 21.73], [-4.82, 6.84, 22.17], [-1.79, 6.84, 22.17], [-1.65, 4.56, 22.7], [-4.96, 4.56, 22.7], [-1.79, 2.27, 23.22], [-4.82, 2.27, 23.22], [-3.31, 7.87, 23.66], [-6.62, 0.95, 23.91], [-5.13, 8.55, 24.9], [-1.49, 8.59, 24.91], [-6.63, 6.8, 24.99], [-3.3, 2.29, 24.95], [-1.5, 5.08, 24.97], [-5.11, 5.05, 24.99], [-6.63, 3.55, 26.02], [-3.29, 5.76, 26.33], [-4.82, 2.23, 26.71], [-1.76, 2.27, 26.7], [-1.84, 9.12, 27.19], [-4.72, 9.05, 27.14], [-1.68, 6.88, 27.67], [-4.89, 6.81, 27.69], [-3.28, 3.28, 28.15], [-6.61, 5.37, 28.45], [-5.01, 4.04, 29.53], [-1.56, 4.18, 29.49], [-3.43, 0.65, 29.52], [-0.0, 6.39, 7.8], [-8.19, 5.09, 6.78], [-11.66, 5.09, 6.78], [-0.0, 3.59, 7.82], [-9.92, 5.82, 8.15], [-11.45, 2.26, 8.41], [-8.4, 2.26, 8.41], [-8.17, 0.11, 9.13], [-11.68, 0.11, 9.13], [-8.32, 6.94, 9.51], [-11.53, 6.94, 9.51], [-9.92, 3.32, 9.86], [-0.0, 5.56, 10.4], [-11.68, 4.03, 11.28], [-8.16, 4.03, 11.28], [-0.0, 2.31, 11.29], [-9.92, 6.83, 11.29], [-8.12, 0.57, 11.36], [-11.73, 0.57, 11.36], [0.0, 8.16, 12.33], [-9.92, 1.25, 12.61], [-11.44, 6.84, 13.06], [-8.41, 6.84, 13.06], [-8.27, 4.56, 13.58], [-11.58, 4.56, 13.58], [-8.41, 2.27, 14.1], [-11.44, 2.27, 14.1], [-9.92, 7.87, 14.54], [0.0, 0.96, 14.82], [-11.72, 8.6, 15.85], [-8.13, 8.6, 15.85], [0.0, 6.84, 15.86], [-9.92, 2.28, 15.86], [-8.13, 5.08, 15.86], [-11.72, 5.08, 15.86], [0.0, 3.6, 16.89], [-9.92, 5.81, 17.17], [-11.44, 2.28, 17.62], [-8.41, 2.28, 17.62], [-8.27, 0.0, 18.14], [-11.58, 0.0, 18.14], [-8.41, 6.83, 18.66], [-11.44, 6.83, 18.66], [-9.92, 3.31, 19.1], [0.0, 5.52, 19.38], [-11.72, 4.04, 20.41], [-8.13, 4.04, 20.41], [0.0, 2.28, 20.42], [-9.92, 6.84, 20.42], [-8.13, 0.52, 20.42], [-11.72, 0.52, 20.42], [0.0, 8.16, 21.45], [-9.92, 1.25, 21.73], [-11.44, 6.84, 22.17], [-8.41, 6.84, 22.17], [-8.27, 4.56, 22.7], [-11.58, 4.56, 22.7], [-8.41, 2.27, 23.22], [-11.44, 2.27, 23.22], [-9.92, 7.87, 23.66], [-13.22, 0.95, 23.91], [-11.72, 8.6, 24.94], [-8.11, 8.56, 24.91], [-13.22, 6.85, 25.01], [-9.93, 2.3, 24.98], [-8.18, 5.07, 25.03], [-11.69, 5.12, 25.02], [-13.21, 3.63, 26.02], [-9.94, 5.86, 26.41], [-11.44, 2.34, 26.78], [-8.42, 2.2, 26.76], [-8.53, 9.04, 27.17], [-11.36, 0.05, 27.24], [-8.39, 6.84, 27.96], [-11.43, 7.02, 28.03], [-9.9, 3.18, 28.3], [-13.23, 5.78, 28.89], [-11.67, 4.72, 30.58], [-8.38, 4.14, 29.79], [-9.96, 5.82, 29.35], [-7.39, 0.55, 41.22], [-6.69, 6.07, 39.95], [-8.85, 3.11, 39.52], [-8.57, 7.99, 39.77], [-9.95, 6.15, 37.92], [-7.79, 9.11, 37.57], [-8.78, 3.17, 35.81], [-6.57, 6.21, 35.81], [-10.98, 4.69, 35.81], [-7.66, 0.04, 33.72], [-10.01, 6.14, 33.71], [-6.71, 6.13, 31.56], [-8.54, 2.9, 32.0], [-8.79, 7.63, 32.18], [-6.57, 1.48, 29.22], [-11.8, 3.59, 41.22], [-11.1, 9.1, 39.95], [-0.03, 6.15, 39.52], [-12.98, 1.91, 39.77], [-1.13, 0.07, 37.92], [-12.2, 3.03, 37.57], [-13.19, 6.21, 35.81], [-10.98, 0.13, 35.81], [-2.16, 7.73, 35.81], [-11.92, 2.97, 33.27], [-0.82, 0.12, 33.46], [-10.53, 8.79, 30.85], [-0.07, 6.18, 31.9], [-12.65, 1.21, 31.76], [-13.23, 1.69, 29.33], [-2.98, 6.63, 41.22], [-2.28, 3.03, 39.95], [-4.44, 0.07, 39.52], [-4.16, 4.95, 39.77], [-5.54, 3.11, 37.92], [-3.38, 6.07, 37.57], [-4.37, 0.13, 35.81], [-2.16, 3.17, 35.81], [-6.57, 1.65, 35.81], [-3.2, 6.39, 33.83], [-5.51, 3.32, 34.06], [-2.95, 3.18, 31.77], [-4.48, 0.16, 31.99], [-4.54, 4.99, 32.46], [-3.29, 6.6, 30.12]], "relaxed_positions_A": [[-6.62, 6.39, 7.8], [-1.57, 5.09, 6.78], [-5.04, 5.09, 6.78], [-6.62, 3.59, 7.82], [-3.31, 5.82, 8.15], [-4.83, 2.26, 8.41], [-1.79, 2.26, 8.41], [-1.55, 0.11, 9.13], [-5.06, 0.11, 9.13], [-1.7, 6.94, 9.51], [-4.91, 6.94, 9.51], [-3.31, 3.32, 9.86], [-6.62, 5.56, 10.4], [-5.07, 4.03, 11.28], [-1.55, 4.03, 11.28], [-6.62, 2.31, 11.29], [-3.31, 6.83, 11.29], [-1.5, 0.57, 11.36], [-5.11, 0.57, 11.36], [-6.62, 8.16, 12.33], [-3.31, 1.25, 12.61], [-4.82, 6.84, 13.06], [-1.79, 6.84, 13.06], [-1.65, 4.56, 13.58], [-4.96, 4.56, 13.58], [-1.79, 2.27, 14.1], [-4.82, 2.27, 14.1], [-3.31, 7.87, 14.54], [-6.62, 0.96, 14.82], [-5.1, 8.6, 15.85], [-1.52, 8.6, 15.85], [-6.62, 6.84, 15.86], [-3.31, 2.28, 15.86], [-1.52, 5.08, 15.86], [-5.1, 5.08, 15.86], [-6.62, 3.6, 16.89], [-3.31, 5.81, 17.17], [-4.82, 2.28, 17.62], [-1.79, 2.28, 17.62], [-1.65, 0.0, 18.14], [-4.96, 0.0, 18.14], [-1.79, 6.83, 18.66], [-4.82, 6.83, 18.66], [-3.31, 3.31, 19.1], [-6.62, 5.52, 19.38], [-5.1, 4.04, 20.41], [-1.52, 4.04, 20.41], [-6.62, 2.28, 20.42], [-3.31, 6.84, 20.42], [-1.52, 0.52, 20.42], [-5.1, 0.52, 20.42], [-6.62, 8.16, 21.45], [-3.31, 1.25, 21.73], [-4.82, 6.84, 22.17], [-1.79, 6.84, 22.17], [-1.65, 4.56, 22.7], [-4.96, 4.56, 22.7], [-1.79, 2.27, 23.22], [-4.82, 2.27, 23.22], [-3.31, 7.87, 23.66], [-6.62, 0.94, 23.91], [-5.13, 8.57, 24.91], [-1.5, 8.6, 24.9], [-6.63, 6.8, 25.0], [-3.31, 2.27, 24.96], [-1.5, 5.07, 24.97], [-5.1, 5.05, 25.0], [-6.64, 3.57, 26.04], [-3.28, 5.73, 26.34], [-4.84, 2.21, 26.73], [-1.75, 2.24, 26.7], [-1.88, 9.07, 27.19], [-4.81, 9.02, 27.18], [-1.59, 6.84, 27.61], [-4.89, 6.78, 27.71], [-3.25, 3.25, 28.12], [-6.57, 5.37, 28.51], [-4.95, 4.02, 29.55], [-1.47, 4.09, 29.43], [-3.49, 0.67, 29.5], [-0.0, 6.39, 7.8], [-8.19, 5.09, 6.78], [-11.66, 5.09, 6.78], [-0.0, 3.59, 7.82], [-9.92, 5.82, 8.15], [-11.45, 2.26, 8.41], [-8.4, 2.26, 8.41], [-8.17, 0.11, 9.13], [-11.68, 0.11, 9.13], [-8.32, 6.94, 9.51], [-11.53, 6.94, 9.51], [-9.92, 3.32, 9.86], [-0.0, 5.56, 10.4], [-11.68, 4.03, 11.28], [-8.16, 4.03, 11.28], [-0.0, 2.31, 11.29], [-9.92, 6.83, 11.29], [-8.12, 0.57, 11.36], [-11.73, 0.57, 11.36], [0.0, 8.16, 12.33], [-9.92, 1.25, 12.61], [-11.44, 6.84, 13.06], [-8.41, 6.84, 13.06], [-8.27, 4.56, 13.58], [-11.58, 4.56, 13.58], [-8.41, 2.27, 14.1], [-11.44, 2.27, 14.1], [-9.92, 7.87, 14.54], [0.0, 0.96, 14.82], [-11.72, 8.6, 15.85], [-8.13, 8.6, 15.85], [0.0, 6.84, 15.86], [-9.92, 2.28, 15.86], [-8.13, 5.08, 15.86], [-11.72, 5.08, 15.86], [0.0, 3.6, 16.89], [-9.92, 5.81, 17.17], [-11.44, 2.28, 17.62], [-8.41, 2.28, 17.62], [-8.27, 0.0, 18.14], [-11.58, 0.0, 18.14], [-8.41, 6.83, 18.66], [-11.44, 6.83, 18.66], [-9.92, 3.31, 19.1], [0.0, 5.52, 19.38], [-11.72, 4.04, 20.41], [-8.13, 4.04, 20.41], [0.0, 2.28, 20.42], [-9.92, 6.84, 20.42], [-8.13, 0.52, 20.42], [-11.72, 0.52, 20.42], [0.0, 8.16, 21.45], [-9.92, 1.25, 21.73], [-11.44, 6.84, 22.17], [-8.41, 6.84, 22.17], [-8.27, 4.56, 22.7], [-11.58, 4.56, 22.7], [-8.41, 2.27, 23.22], [-11.44, 2.27, 23.22], [-9.92, 7.87, 23.66], [-13.22, 0.94, 23.89], [-11.7, 8.6, 24.93], [-8.12, 8.57, 24.91], [-13.21, 6.85, 25.01], [-9.92, 2.29, 25.01], [-8.18, 5.07, 25.04], [-11.68, 5.12, 25.03], [-13.2, 3.62, 26.02], [-9.93, 5.87, 26.43], [-11.45, 2.33, 26.83], [-8.39, 2.19, 26.79], [-8.41, 9.01, 27.18], [-11.32, 0.03, 27.23], [-8.34, 6.83, 27.97], [-11.42, 7.05, 28.08], [-9.88, 3.25, 28.26], [-13.19, 5.76, 28.89], [-11.65, 4.84, 30.66], [-8.37, 4.14, 29.82], [-9.94, 5.86, 29.36], [-7.32, 0.61, 41.24], [-6.62, 6.12, 39.97], [-8.78, 3.17, 39.53], [-8.5, 8.04, 39.79], [-9.88, 6.21, 37.93], [-7.72, 9.16, 37.59], [-8.71, 3.23, 35.82], [-6.5, 6.27, 35.82], [-10.91, 4.75, 35.82], [-7.62, 0.05, 33.76], [-9.98, 6.14, 33.66], [-6.64, 6.18, 31.54], [-8.6, 2.95, 32.1], [-8.72, 7.68, 32.19], [-6.61, 1.55, 29.36], [-11.73, 3.65, 41.24], [-11.03, 9.16, 39.97], [0.04, 6.21, 39.53], [-12.91, 1.96, 39.79], [-1.06, 0.13, 37.93], [-12.13, 3.08, 37.59], [-13.12, 6.27, 35.82], [-10.91, 0.19, 35.82], [-2.09, 7.79, 35.82], [-11.98, 3.07, 33.25], [-0.82, 0.15, 33.57], [-10.51, 8.8, 30.9], [-0.01, 6.37, 31.93], [-12.74, 1.29, 31.84], [-13.3, 1.47, 29.38], [-2.91, 6.69, 41.24], [-2.21, 3.08, 39.97], [-4.37, 0.13, 39.53], [-4.09, 5.0, 39.79], [-5.47, 3.17, 37.93], [-3.31, 6.12, 37.59], [-4.3, 0.19, 35.82], [-2.09, 3.23, 35.82], [-6.5, 1.71, 35.82], [-3.15, 6.36, 33.88], [-5.51, 3.32, 33.97], [-2.85, 3.22, 31.78], [-4.36, 0.13, 31.98], [-4.48, 5.01, 32.47], [-3.18, 6.55, 30.07]], "largest_force_eV_per_A": 0.041}, "notes_on_the_results": {"warnings": ["PdS's bare levels, and so the dipole, are those of its partly filled plane, and may be far from a real surface's. So may the line-up, where the crystals hardly bond.", "The Fermi level has reached r²SCAN's own conduction band, whose carriers hold it back, so the barriers are less sure. The edges are read just behind the relaxed atoms.", "A negative barrier's size isn't reliable, since the edges were corrected after the charge had settled, and the k-mesh misses the band's extremum. It means that there is little or no barrier, and that the other is about the gap.", "Ba₃SnO has few states at its Fermi level, which its faces, strain or doping can therefore move, and it's calculated without spin–orbit coupling.", "The joined cell has rearranged, moving an atom of Pd in PdS by 3.0 Å and an atom of Ba in Ba₃SnO by 2.3 Å, and another search could end elsewhere.", "The crystals have begun to react or mix, and the values include that. These atoms have lost at least half of their shortest bonds to their own crystal, and are bonded to the other: 1 Pd of PdS (from S to Sn) and 2 Ba of Ba₃SnO (from O to S).", "In the joined cell, through much of the slab of Ba₃SnO, some distances between neighbours have changed by about 0.4 Å beyond any strain, so it may no longer have the structure that is named."]}, "run_times": ["structure search with the learned potential PET-MAD and D3 (205 atoms): 735 s on 16 vCPUs (AMD EPYC).", "r²SCAN+rVV10 potentials and edges of a bulk crystal in our DFT code (16 atoms): 8 s on 16 vCPUs (Intel Xeon).", "HSE06 band edges of a bulk crystal in our DFT code (16 atoms): 10 s on 16 vCPUs (AMD EPYC).", "r²SCAN+rVV10 relaxation of a slab in our DFT code, 2 runs (160 to 205 atoms): 546 to 876 s each on 16 vCPUs (AMD EPYC).", "r²SCAN+rVV10 single point of a slab in our DFT code, 2 runs (160 to 205 atoms): 253 to 672 s each on 60 vCPUs (Intel Xeon).", "r²SCAN+rVV10 relaxation of a slab in our DFT code (45 atoms): 106 s on 16 vCPUs (AMD EPYC).", "r²SCAN+rVV10 single point of a slab in our DFT code (45 atoms): 165 s on 16 vCPUs (AMD EPYC)."]}